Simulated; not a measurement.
{"material": "P3₁21 Te(10-10) on F-43m GaN(100)", "family": "junctions of semiconductors and insulators", "design": {"substrate": "GaN F-43m", "film": "Te", "fit": 1}, "method": "One abrupt interface between two stoichiometric slabs in vacuum, at 0 K, with the film strained to the substrate. Indices are on the axes of each space group's standard setting. Each crystal was relaxed beforehand in r²SCAN+rVV10 in VASP. The learned potential PET-MAD ranked its faces and endings, and with D3 chose the arrangement, and but for magnetic metals and some other magnets set the film's thinning and inner displacements and each slab's far face, which DFT holds as they are. r²SCAN+rVV10 in our DFT code (PAW, 480 eV, dipole correction) relaxed up to 6 Å on each side of the interface, and the same atoms of each slab alone, for up to three pairs of endings. The values are those of the pair with the highest work of separation less the cost of its two cuts, which is the potential's less what the bare slabs gain in DFT. Band edges are those of the unstrained bulk crystals in HSE06, plus any spin–orbit shift from r²SCAN in VASP, lined up by the atoms' potentials in each slab's middle, and followed to the interface along any field there.", "check_against_measurements": {"summary": "The valence offsets were compared with published measurements on 103 pairs, whatever face was measured, and the conduction offsets on 40, many of them derived from measured gaps. They were 0.91 and 0.93 eV off (root mean square). Half of the valence offsets were within 0.38 eV, but 19 missed by over 1 eV, and the worst by 3.9 eV. Sorted afterwards, those with a face that is said to be made neutral by a partly filled plane, or with a warning of a field, did no better than predicting no change, and those with a gap of over 6 eV were about 1.2 eV off. The work and the dipole are unchecked. About a fifth of the library was added after this comparison: most of its magnets, ordered alloys and semimetals, every crystal of over 24 atoms, and those with Pr, Nd or a noble gas.", "properties": {"valence offset": {"bar": "missed, with a mean error in a change of 0.92 eV, against a bar of 0.35 and 1.76 for predicting no change", "least_change_taken_as_resolved": "0.95 eV"}, "conduction offset": {"bar": "missed, with a mean error in a change of 0.70 eV, against a bar of 0.35 and 1.42 for predicting no change", "least_change_taken_as_resolved": "0.95 eV"}}}, "known_limit": "Our DFT code often warns that a k-mesh, which is shifted off Γ, lacks the crystal's symmetry. For 107 bulk crystals with that warning, the HSE06 gaps were within 0.1 eV of VASP's. Its effect on the slabs is untested.", "warnings": ["Nothing tests how far the two crystals would react in time, or whether this interface could be grown. Other faces, endings or oxygen contents can give very different values."], "caution": "Some of these results are doubtful; see the notes after them.", "substrate": {"formula": "GaN", "space_group": "F-43m", "lattice_lengths_A": [4.497, 4.497, 4.497], "face": "(100)", "cells_in_the_ending": 2, "outer_planes_before_relaxing": "N, Ga₂ at 1.1 Å, N₂ at 2.2 Å", "on_the_relaxed_bare_face": "each element's outermost atom lies at a depth of 0.0 Å for N and 1.2 Å for Ga", "hse06_gap_eV": 3.0, "r2scan_rvv10_gap_without_spin_orbit_coupling_eV": 2.14, "spin_orbit_coupling_included": true, "bare_ionisation_energy_eV": 9.24, "bare_electron_affinity_eV": 6.23}, "film": {"formula": "Te", "space_group": "P3_121", "lattice_lengths_A": [4.467, 4.467, 5.95], "face": "(10-10)", "cells_in_the_ending": 1, "outer_planes_before_relaxing": "Te, Te at 1.0 Å, Te at 2.1 Å", "note": "The lattice lengths are the unstrained crystal's, and the bare levels the strained film's.", "hse06_gap_eV": 0.41, "r2scan_rvv10_gap_without_spin_orbit_coupling_eV": 0.34, "spin_orbit_coupling_included": true, "bare_ionisation_energy_eV": 4.71, "bare_electron_affinity_eV": 4.3}, "fit": "3 cells of Te(10-10) on 8 of GaN(100), with [1-210] along [001], in 80.9 Å² and 198 atoms; the film is strained by +0.8% and +0.7% in the plane and −0.7% along its normal", "values": {"valence_offset_eV": 1.8, "conduction_offset_eV": -0.79, "work_of_separation_J_per_m2": 2.02, "shortest_distance_across_A": 1.95, "interface_dipole_eV": -2.72, "alignment": "straddling (type I), with the lower conduction edge in Te and the higher valence edge in Te"}, "standard_errors": {"work_of_separation_J_per_m2": 0.23, "valence_offset_eV": 0.17, "conduction_offset_eV": 0.17, "interface_dipole_eV": 1.73, "shortest_distance_across_A": 0.06}, "definitions": {"valence_offset_eV": "The film's valence edge less the substrate's.", "conduction_offset_eV": "The film's conduction edge less the substrate's.", "work_of_separation_J_per_m2": "The energy to part the interface into two relaxed slabs, with the film still strained.", "shortest_distance_across_A": "The shortest distance between an atom of the substrate and one of the film.", "interface_dipole_eV": "How far joining raises the film's levels against the substrate's, from where a common vacuum level puts them.", "standard_errors": "Rough allowances for tied endings, a field in a slab, charge in r²SCAN's bands or a semimetal's gap on the k-mesh. They aren't statistical, and leave out the method's own error."}, "search": ["the learned potential PET-MAD, with D3's dispersion, relaxed 32 placings of 2 pairs of endings, and has a work of separation of 1.91 J/m² for this one", "GaN(100) is made neutral by a partly filled outer plane, and ends, before relaxing and in 2 cells of its face, in N, Ga₂ at 1.1 Å, N₂ at 2.2 Å", "Te ends, before relaxing and in one cell of its face, in Te, Te at 1.0 Å, Te at 2.1 Å", "Te is chiral, and the search may have laid it in either hand"], "other_endings": ["in the same DFT with GaN ending in Ga, N₂ at 1.1 Å, Ga₂ at 2.2 Å, which ranks 0.08 J/m² behind: valence offset +1.47 eV, conduction offset −1.13 eV, dipole +0.74 eV and work of separation 1.57 J/m², with a bare ionisation energy of 5.44 eV for GaN and Te–N nearest across (its joined cell's furthest atom, of Te, moved 2.75 Å; less sure, for next to no gap in the joined cell and a rearranged joined cell)", "another pair of endings ties with the first, in this ranking or in the potential's alone, so its values could have come first"], "bonding": "shortest distance across 1.95 Å (Te–N, the film's atom first); contacts within 1.17 times their covalent radii and 0.7 Å of both atoms' shortest: Te–N 4.9 per nm² at 1.95–2.08 Å, Te–Ga 7.4 per nm² at 2.62–2.69 Å", "structure": {"cell_A": [[3.18, 3.18, 0.0], [-12.718, 12.718, 0.0], [0.0, 0.0, 56.0]], "symbols": "N Ga Ga N N Ga Ga N N Ga Ga N N Ga Ga N N Ga Ga N N Ga Ga N N Ga Ga N N Ga Ga N N Ga Ga N N Ga Ga N N Ga Ga N N Ga Ga N N Ga Ga N N Ga Ga N N Ga Ga N N Ga Ga N N Ga Ga N N Ga Ga N N Ga Ga N N Ga Ga N N Ga Ga N N Ga Ga N N Ga Ga N N Ga Ga N N Ga Ga N N Ga Ga N N Ga Ga N N Ga Ga N N Ga Ga N N Ga Ga N N Ga Ga N N Ga Ga N N Ga Ga N N Ga Ga N N Ga Ga N N Ga Ga N Te Te Te Te Te Te Te Te Te Te Te Te Te Te Te Te Te Te Te Te Te Te Te Te Te Te Te Te Te Te Te Te Te Te Te Te Te Te Te Te Te Te Te Te Te Te Te Te Te Te Te Te Te Te", "substrate_atoms": 144, "positions_from_the_learned_potential_A": [[-0.06, 1.59, 6.57], [-3.17, 3.44, 7.78], [0.01, 2.92, 7.79], [1.59, 3.18, 8.89], [-1.59, 3.18, 8.89], [-11.11, 14.31, 10.03], [1.57, 4.77, 10.02], [-0.0, 1.59, 11.13], [0.0, 4.77, 11.15], [3.18, 3.18, 12.27], [-0.0, 3.18, 12.27], [1.59, 3.18, 13.39], [-1.59, 3.18, 13.39], [-1.59, 4.77, 14.51], [-1.59, 1.59, 14.51], [-0.0, 1.59, 15.64], [-0.0, 4.77, 15.64], [-3.18, 3.18, 16.76], [0.0, 3.18, 16.76], [1.59, 3.18, 17.89], [-1.59, 3.18, 17.89], [1.59, 1.59, 19.01], [1.59, 4.77, 19.01], [0.0, 1.59, 20.13], [-0.0, 4.77, 20.13], [-0.02, 6.36, 21.25], [-0.01, 3.18, 21.25], [1.6, 3.18, 22.38], [-1.62, 3.18, 22.38], [-1.67, 4.79, 23.48], [1.57, 4.77, 23.47], [0.03, 1.59, 24.57], [-0.07, 4.78, 24.57], [-12.65, 12.75, 25.72], [-0.12, 3.19, 25.65], [-1.61, 2.93, 26.76], [-3.24, 4.77, 6.57], [-6.35, 6.62, 7.78], [-3.17, 6.1, 7.79], [-1.59, 6.36, 8.89], [-4.77, 6.36, 8.89], [-1.57, 4.77, 10.03], [-1.61, 7.95, 10.02], [-3.18, 4.77, 11.13], [-3.18, 7.95, 11.15], [-0.0, 6.36, 12.27], [-3.18, 6.36, 12.27], [-1.59, 6.36, 13.39], [-4.77, 6.36, 13.39], [-4.77, 7.95, 14.51], [-4.77, 4.77, 14.51], [-3.18, 4.77, 15.64], [-3.18, 7.95, 15.64], [-6.36, 6.36, 16.76], [-3.18, 6.36, 16.76], [-1.59, 6.36, 17.89], [-4.77, 6.36, 17.89], [-1.59, 4.77, 19.01], [-1.59, 7.95, 19.01], [-3.18, 4.77, 20.13], [-3.18, 7.95, 20.13], [-3.18, 9.53, 21.24], [-3.2, 6.36, 21.24], [-1.62, 6.36, 22.37], [-4.78, 6.32, 22.36], [-4.78, 7.92, 23.44], [-1.65, 7.94, 23.51], [-3.25, 4.78, 24.67], [-3.23, 7.92, 24.62], [-0.0, 6.35, 25.73], [-3.47, 6.39, 25.77], [-5.1, 6.5, 26.78], [-6.42, 7.95, 6.57], [-9.53, 9.8, 7.78], [-6.35, 9.28, 7.79], [-4.77, 9.54, 8.89], [-7.95, 9.54, 8.89], [-4.75, 7.95, 10.03], [-4.79, 11.13, 10.02], [-6.36, 7.95, 11.13], [-6.36, 11.13, 11.15], [-3.18, 9.54, 12.27], [-6.36, 9.54, 12.27], [-4.77, 9.54, 13.39], [-7.95, 9.54, 13.39], [-7.95, 11.13, 14.51], [-7.95, 7.95, 14.51], [-6.36, 7.95, 15.64], [-6.36, 11.13, 15.64], [-6.36, 12.72, 16.76], [-6.36, 9.54, 16.76], [-4.77, 9.54, 17.89], [-7.95, 9.54, 17.89], [-4.77, 7.95, 19.01], [-4.77, 11.13, 19.01], [-6.36, 7.95, 20.13], [-6.36, 11.13, 20.13], [-9.53, 9.54, 21.25], [-6.35, 9.54, 21.24], [-4.77, 9.53, 22.35], [-7.95, 9.57, 22.36], [-7.89, 11.14, 23.51], [-7.92, 7.97, 23.44], [-6.35, 7.94, 24.53], [-6.3, 11.14, 24.6], [-3.51, 9.6, 25.73], [-5.99, 9.48, 25.71], [-7.61, 9.36, 26.72], [-9.6, 11.13, 6.57], [0.01, 0.26, 7.78], [-9.53, 12.45, 7.79], [-7.95, 12.72, 8.89], [-11.13, 12.72, 8.89], [-7.93, 11.13, 10.03], [-7.97, 14.31, 10.02], [-9.54, 11.13, 11.13], [-9.54, 14.31, 11.15], [-6.36, 12.72, 12.27], [-9.54, 12.72, 12.27], [-7.95, 12.72, 13.39], [-11.13, 12.72, 13.39], [-11.13, 14.31, 14.51], [-11.13, 11.13, 14.51], [-9.54, 11.13, 15.64], [-9.54, 14.31, 15.64], [-12.72, 12.72, 16.76], [-9.54, 12.72, 16.76], [-7.95, 12.72, 17.89], [-11.13, 12.72, 17.89], [-7.95, 11.13, 19.01], [-11.13, 11.13, 19.01], [-9.54, 11.13, 20.13], [-9.54, 14.31, 20.13], [-12.7, 12.72, 21.25], [-9.52, 12.72, 21.26], [-7.94, 12.73, 22.4], [-11.1, 12.7, 22.4], [-11.09, 14.31, 23.48], [-11.08, 11.12, 23.53], [-9.47, 11.12, 24.68], [-9.51, 14.31, 24.67], [-9.26, 9.48, 25.74], [-9.52, 12.7, 25.8], [-11.11, 12.72, 26.85], [-8.82, 13.26, 49.43], [-11.44, 13.51, 48.53], [1.1, 3.42, 47.42], [-10.41, 11.76, 45.55], [-9.89, 15.11, 44.55], [-0.52, 1.87, 43.53], [-8.83, 13.36, 41.72], [-11.48, 13.52, 40.71], [1.07, 3.46, 39.69], [-10.42, 11.77, 37.88], [-9.89, 15.11, 36.87], [-0.52, 1.87, 35.85], [-8.83, 13.36, 34.04], [-11.48, 13.52, 33.03], [1.21, 3.6, 31.95], [-9.25, 14.68, 30.31], [-11.4, 13.73, 28.55], [1.46, 4.2, 27.56], [-0.34, 4.78, 49.43], [-2.96, 5.04, 48.53], [-3.14, 7.66, 47.42], [-1.93, 3.28, 45.55], [-1.41, 6.63, 44.55], [-4.76, 6.11, 43.53], [-0.35, 4.88, 41.72], [-3.0, 5.04, 40.71], [-3.17, 7.7, 39.69], [-1.94, 3.29, 37.88], [-1.41, 6.63, 36.87], [-4.76, 6.11, 35.85], [-0.35, 4.88, 34.04], [-3.0, 5.04, 33.03], [-3.34, 7.6, 32.0], [-0.95, 3.03, 30.36], [-1.71, 6.07, 27.75], [-5.11, 5.61, 28.55], [-4.58, 9.02, 49.43], [-7.2, 9.27, 48.53], [-7.38, 11.9, 47.42], [-6.17, 7.52, 45.55], [-5.65, 10.87, 44.55], [-9.0, 10.35, 43.53], [-4.59, 9.12, 41.72], [-7.24, 9.28, 40.71], [-7.41, 11.94, 39.69], [-6.18, 7.53, 37.88], [-5.65, 10.87, 36.87], [-9.0, 10.35, 35.85], [-4.59, 9.12, 34.04], [-7.24, 9.28, 33.03], [-7.45, 11.88, 32.01], [-5.09, 9.91, 29.39], [-7.72, 9.86, 28.61], [-7.78, 12.81, 27.75]], "relaxed_positions_A": [[-0.06, 1.59, 6.57], [-3.17, 3.44, 7.78], [0.01, 2.92, 7.79], [1.59, 3.18, 8.89], [-1.59, 3.18, 8.89], [-11.11, 14.31, 10.03], [1.57, 4.77, 10.02], [-0.0, 1.59, 11.13], [0.0, 4.77, 11.15], [3.18, 3.18, 12.27], [0.0, 3.18, 12.27], [1.59, 3.18, 13.39], [-1.59, 3.18, 13.39], [-1.59, 4.77, 14.51], [-1.59, 1.59, 14.51], [0.0, 1.59, 15.64], [0.0, 4.77, 15.64], [-3.18, 3.18, 16.76], [0.0, 3.18, 16.76], [1.59, 3.18, 17.89], [-1.59, 3.18, 17.89], [1.59, 1.59, 19.01], [1.59, 4.77, 19.01], [0.0, 1.59, 20.13], [0.0, 4.77, 20.13], [-0.02, 6.36, 21.26], [-0.01, 3.18, 21.27], [1.6, 3.18, 22.38], [-1.61, 3.18, 22.38], [-1.67, 4.79, 23.49], [1.57, 4.77, 23.5], [0.03, 1.59, 24.59], [-0.08, 4.78, 24.57], [-12.64, 12.75, 25.77], [-0.13, 3.19, 25.67], [-1.63, 2.92, 26.77], [-3.24, 4.77, 6.57], [-6.35, 6.62, 7.78], [-3.17, 6.1, 7.79], [-1.59, 6.36, 8.89], [-4.77, 6.36, 8.89], [-1.57, 4.77, 10.03], [-1.61, 7.95, 10.02], [-3.18, 4.77, 11.13], [-3.18, 7.95, 11.15], [0.0, 6.36, 12.27], [-3.18, 6.36, 12.27], [-1.59, 6.36, 13.39], [-4.77, 6.36, 13.39], [-4.77, 7.95, 14.51], [-4.77, 4.77, 14.51], [-3.18, 4.77, 15.64], [-3.18, 7.95, 15.64], [-6.36, 6.36, 16.76], [-3.18, 6.36, 16.76], [-1.59, 6.36, 17.89], [-4.77, 6.36, 17.89], [-1.59, 4.77, 19.01], [-1.59, 7.95, 19.01], [-3.18, 4.77, 20.13], [-3.18, 7.95, 20.13], [-3.18, 9.53, 21.25], [-3.19, 6.36, 21.25], [-1.61, 6.36, 22.37], [-4.77, 6.32, 22.35], [-4.78, 7.92, 23.45], [-1.65, 7.93, 23.52], [-3.25, 4.78, 24.67], [-3.23, 7.91, 24.62], [-0.01, 6.36, 25.75], [-3.48, 6.4, 25.78], [-5.12, 6.51, 26.78], [-6.42, 7.95, 6.57], [-9.53, 9.8, 7.78], [-6.35, 9.28, 7.79], [-4.77, 9.54, 8.89], [-7.95, 9.54, 8.89], [-4.75, 7.95, 10.03], [-4.79, 11.13, 10.02], [-6.36, 7.95, 11.13], [-6.36, 11.13, 11.15], [-3.18, 9.54, 12.27], [-6.36, 9.54, 12.27], [-4.77, 9.54, 13.39], [-7.95, 9.54, 13.39], [-7.95, 11.13, 14.51], [-7.95, 7.95, 14.51], [-6.36, 7.95, 15.64], [-6.36, 11.13, 15.64], [-6.36, 12.72, 16.76], [-6.36, 9.54, 16.76], [-4.77, 9.54, 17.89], [-7.95, 9.54, 17.89], [-4.77, 7.95, 19.01], [-4.77, 11.13, 19.01], [-6.36, 7.95, 20.13], [-6.36, 11.13, 20.13], [-9.53, 9.55, 21.26], [-6.35, 9.54, 21.25], [-4.76, 9.53, 22.34], [-7.94, 9.58, 22.36], [-7.89, 11.15, 23.53], [-7.92, 7.97, 23.44], [-6.35, 7.94, 24.52], [-6.29, 11.16, 24.59], [-3.52, 9.6, 25.72], [-5.98, 9.49, 25.7], [-7.58, 9.37, 26.73], [-9.6, 11.13, 6.57], [0.01, 0.26, 7.78], [-9.53, 12.45, 7.79], [-7.95, 12.72, 8.89], [-11.13, 12.72, 8.89], [-7.93, 11.13, 10.03], [-7.97, 14.31, 10.02], [-9.54, 11.13, 11.13], [-9.54, 14.31, 11.15], [-6.36, 12.72, 12.27], [-9.54, 12.72, 12.27], [-7.95, 12.72, 13.39], [-11.13, 12.72, 13.39], [-11.13, 14.31, 14.51], [-11.13, 11.13, 14.51], [-9.54, 11.13, 15.64], [-9.54, 14.31, 15.64], [-12.72, 12.72, 16.76], [-9.54, 12.72, 16.76], [-7.95, 12.72, 17.89], [-11.13, 12.72, 17.89], [-7.95, 11.13, 19.01], [-11.13, 11.13, 19.01], [-9.54, 11.13, 20.13], [-9.54, 14.31, 20.13], [-12.7, 12.72, 21.27], [-9.52, 12.72, 21.27], [-7.94, 12.74, 22.4], [-11.1, 12.71, 22.41], [-11.08, 14.31, 23.51], [-11.07, 11.12, 23.56], [-9.47, 11.13, 24.69], [-9.51, 14.31, 24.69], [-9.22, 9.48, 25.75], [-9.53, 12.71, 25.84], [-11.1, 12.67, 26.9], [-9.03, 13.09, 49.53], [-11.64, 13.34, 48.63], [0.89, 3.25, 47.52], [-10.62, 11.59, 45.65], [-10.1, 14.94, 44.65], [-0.73, 1.7, 43.63], [-9.03, 13.19, 41.83], [-11.69, 13.35, 40.81], [0.86, 3.29, 39.79], [-10.62, 11.6, 37.99], [-10.1, 14.94, 36.97], [-0.73, 1.7, 35.95], [-9.03, 13.19, 34.14], [-11.69, 13.35, 33.13], [1.0, 3.38, 32.02], [-9.37, 14.49, 30.28], [-11.42, 13.78, 28.58], [1.45, 4.16, 27.53], [-0.55, 4.61, 49.53], [-3.16, 4.86, 48.63], [-3.35, 7.49, 47.52], [-2.14, 3.11, 45.65], [-1.62, 6.46, 44.65], [-4.97, 5.94, 43.63], [-0.55, 4.71, 41.83], [-3.21, 4.87, 40.81], [-3.38, 7.53, 39.79], [-2.14, 3.12, 37.99], [-1.62, 6.46, 36.97], [-4.97, 5.94, 35.95], [-0.55, 4.71, 34.14], [-3.21, 4.87, 33.13], [-3.52, 7.46, 32.11], [-1.12, 3.0, 30.38], [-1.73, 6.11, 27.8], [-5.11, 5.69, 28.57], [-4.79, 8.85, 49.53], [-7.4, 9.1, 48.63], [-7.59, 11.73, 47.52], [-6.38, 7.35, 45.65], [-5.86, 10.7, 44.65], [-9.21, 10.18, 43.63], [-4.79, 8.95, 41.83], [-7.45, 9.11, 40.81], [-7.62, 11.77, 39.79], [-6.38, 7.36, 37.99], [-5.86, 10.7, 36.97], [-9.21, 10.18, 35.95], [-4.79, 8.95, 34.14], [-7.45, 9.11, 33.13], [-7.7, 11.71, 32.11], [-4.91, 9.72, 29.26], [-7.62, 9.98, 28.59], [-7.72, 12.86, 27.75]], "largest_force_eV_per_A": 0.098}, "notes_on_the_results": {"warnings": ["The slab of GaN carries a field, by which its levels are put 0.24 eV higher at the interface than in its middle. The values are less sure for that.", "Alone, the slab of GaN has states deep in its gap, as a face that isn't fully reconstructed does. Its bare levels, the dipole and the work may therefore be far from a real surface's, and so may the line-up where the crystals hardly bond.", "The joined cell has next to no gap in r²SCAN, so the offsets depend on how the states there are filled.", "The joined cell has rearranged, moving an atom of Te in Te by 2.2 Å, and another search could end elsewhere."]}, "run_times": ["structure search with the learned potential PET-MAD and D3 (198 atoms): 640 s on 16 vCPUs (AMD EPYC).", "r²SCAN+rVV10 potentials and edges of a bulk crystal in our DFT code, 2 runs (2 to 3 atoms): 4 to 6 s each on 16 vCPUs (AMD EPYC).", "HSE06 band edges of a bulk crystal in our DFT code, 2 runs (2 to 3 atoms): 4 to 7 s each on 16 vCPUs (AMD EPYC).", "r²SCAN+rVV10 relaxation of a slab in our DFT code, 5 runs (54 to 198 atoms): 71 to 3,818 s each on 16 vCPUs (AMD EPYC).", "r²SCAN+rVV10 single point of a slab in our DFT code, 2 runs (198 atoms): 306 to 329 s each on 60 vCPUs (AMD EPYC).", "r²SCAN+rVV10 single point of a slab in our DFT code, 3 runs (54 to 144 atoms): 66 to 220 s each on 16 vCPUs (AMD EPYC, Intel Xeon)."]}